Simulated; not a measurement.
{"material": "R-3m Bi(01-12) on C2/c GdNbO₄(110)", "family": "metals on semiconductors and insulators", "design": {"substrate": "GdNbO4", "film": "Bi", "fit": 1}, "method": "One abrupt interface between two stoichiometric slabs in vacuum, at 0 K, with the film strained to the substrate. Indices are on the axes of each space group's standard setting. Each crystal was relaxed beforehand in r²SCAN+rVV10 in VASP. The learned potential PET-MAD ranked its faces and endings, and with D3 chose the arrangement, and but for magnetic metals and some other magnets set the film's thinning and inner displacements and each slab's far face, which DFT holds as they are. r²SCAN+rVV10 in our DFT code (PAW, 480 eV, dipole correction) relaxed up to 6 Å on each side of the interface, and the same atoms of each slab alone, for up to three pairs of endings. The values are those of the pair with the highest work of separation less the cost of its two cuts, which is the potential's less what the bare slabs gain in DFT. Band edges are those of the unstrained bulk crystals in HSE06, plus any spin–orbit shift from r²SCAN in VASP, lined up by the atoms' potentials in each slab's middle, and followed to the interface along any field there.", "check_against_measurements": {"summary": "The barriers were compared with published measurements on 249 pairs, whatever face was measured and with a pair's two barriers related by its measured gap, and were 0.45 eV off for electrons and 0.53 for holes (root mean square), with the largest misses on wide gaps. Their differences between two substrates under one metal beat predicting none, though for electrons only narrowly without the gaps of over 5 eV, but those between two metals on one substrate didn't: they were 0.44 eV off against 0.38, though 70% of those measured at 0.2 eV or more had the right sign. The works were compared with those of 62 pairs, mostly from liquid drops on ceramics or glass and then raised by 28% (the median by which the solid metals' calculated surface energies exceed their liquids' measured surface tensions), and were 0.76 J/m² too high on average, most of all on nitrides, SiC and diamond, and their differences were worse than predicting none (1.04 against 0.54 J/m²). The dipole is unchecked. Where two metals' barriers were calculated to differ by 0.65 eV or more, the measured difference was typically a third of that, so a ranking of metals is the calculation's, and may not hold in real contacts. The 25 electron barriers that were calculated at 0.6 eV or less, with 1.5 eV or more for holes, were 0.5 eV too low on average. About a fifth of the library was added after this comparison: most of its magnets, ordered alloys and semimetals, every crystal of over 24 atoms, and those with Pr, Nd or a noble gas. Eleven electron barriers with those metals, seven of them Cr's, were then 0.77 eV off, or 0.43 without Cr on BN, which was 2.2 eV too low. Three more were stopped unfinished.", "properties": {"electron barrier": {"bar": "missed, with an error in a change of substrate of 0.63 eV, against a bar of 0.40 and 1.31 for predicting no change", "least_change_taken_as_resolved": "0.65 eV"}, "hole barrier": {"bar": "missed, with an error in a change of substrate of 0.80 eV, against a bar of 0.40 and 1.71 for predicting no change", "least_change_taken_as_resolved": "0.8 eV"}}, "failed": {"a barrier's change between two metals on one substrate": "an error of 0.44 eV, against a bar of 0.40 and 0.38 for predicting no change", "work of separation": "an error in a change of 1.04 J/m², against a bar of 0.45 and 0.54 for predicting no change"}}, "known_limit": "Against measurements of liquid metals on crystals with a gap, this method's works of separation did worse than predicting no change. They are those of ideal, clean faces, and can be many times the measured ones, above all on diamond, SiC and nitrides. Where our DFT code holds a lanthanide's 4f shell in the core, it uses pslibrary's PAW files with an added f projector. That projector was set by agreement with VASP, so a repeat in VASP isn't wholly independent.", "warnings": ["So thin a slab of Bi(01-12) tends to pair its four planes into two bilayers, and then lacks the bulk's interior.", "The 4f electrons of Gd are held in the core, as for a trivalent atom, by pslibrary's PAW files with an added f projector that was set by agreement with VASP.", "Nothing tests how far the two crystals would react in time, or whether this interface could be grown. Other faces, endings or oxygen contents can give very different values."], "caution": "Some of these results are doubtful; see the notes after them.", "substrate": {"formula": "GdNbO4", "space_group": "C2/c", "lattice_lengths_A": [7.089, 11.015, 5.095], "face": "(110)", "cells_in_the_ending": 1, "outer_planes_before_relaxing": "GdO, O at 0.5 Å, O at 0.8 Å, NbO at 1.4 Å", "on_the_relaxed_bare_face": "each element's outermost atom lies at a depth of 0.0 Å for O, 0.4 Å for Gd and 1.3 Å for Nb", "hse06_gap_eV": 5.19, "r2scan_rvv10_gap_without_spin_orbit_coupling_eV": 4.12, "spin_orbit_coupling_included": true, "bare_ionisation_energy_eV": 6.19, "bare_electron_affinity_eV": 1.0}, "film": {"formula": "Bi", "space_group": "R-3m", "lattice_lengths_A": [4.524, 4.524, 12.052], "face": "(01-12)", "cells_in_the_ending": 1, "outer_planes_before_relaxing": "Bi₂, Bi₂ at 3.4 Å", "note": "The lattice lengths are the unstrained crystal's, and the bare levels the strained film's.", "bare_work_function_eV": 3.91}, "fit": "3 cells of Bi(01-12) on 2 of GdNbO₄(110), with [2-201] along [1-10], in 62.3 Å² and 120 atoms; the film is strained by −0.3% and −3.9% in the plane and +1.2% along its normal", "values": {"electron_barrier_eV": 2.28, "hole_barrier_eV": 2.91, "work_of_separation_J_per_m2": 0.57, "shortest_distance_across_A": 2.64, "interface_dipole_eV": 0.63}, "standard_errors": {}, "definitions": {"electron_barrier_eV": "The substrate's conduction edge less the Fermi level.", "hole_barrier_eV": "The Fermi level less the substrate's valence edge.", "work_of_separation_J_per_m2": "The energy to part the interface into two relaxed slabs, with the film still strained.", "shortest_distance_across_A": "The shortest distance between an atom of the substrate and one of the film.", "interface_dipole_eV": "How far joining raises the film's levels against the substrate's, from where a common vacuum level puts them."}, "search": ["the learned potential PET-MAD, with D3's dispersion, relaxed 32 placings, and has a work of separation of 0.63 J/m² for this one", "GdNbO₄ ends, before relaxing and in one cell of its face, in GdO, O at 0.5 Å, O at 0.8 Å, NbO at 1.4 Å", "Bi ends, before relaxing and in one cell of its face, in Bi₂, Bi₂ at 3.4 Å", "the potential has no spin, and was given Y in place of Gd"], "other_endings": [], "bonding": "shortest distance across 2.64 Å (Bi–O, the film's atom first); contacts within 1.17 times their covalent radii and 0.7 Å of both atoms' shortest: Bi–Gd 8.0 per nm² at 3.37–4.02 Å", "structure": {"cell_A": [[-2.349, 6.114, 0.0], [-7.841, -6.114, 0.0], [0.0, 0.0, 44.8]], "symbols": "Gd O O O Nb O O Nb O O O Gd Gd O O O Nb O O Nb O O O Gd Gd O O O Nb O O Nb O O O Gd Gd O O O Nb O O Nb O O O Gd Gd O O O Nb O O Nb O O O Gd Gd O O O Nb O O Nb O O O Gd Gd O O O Nb O O Nb O O O Gd Gd O O O Nb O O Nb O O O Gd Bi Bi Bi Bi Bi Bi Bi Bi Bi Bi Bi Bi Bi Bi Bi Bi Bi Bi Bi Bi Bi Bi Bi Bi", "substrate_atoms": 96, "positions_from_the_learned_potential_A": [[-2.55, -1.77, 7.69], [-1.1, -0.03, 7.23], [-4.07, 2.26, 7.81], [-1.44, 2.84, 8.14], [-5.23, 0.91, 8.48], [-3.88, -0.42, 8.8], [-3.79, 4.39, 9.48], [-2.58, 2.93, 9.65], [-1.24, 1.06, 10.07], [-3.75, 1.69, 10.52], [-9.24, -2.45, 10.88], [-2.84, -0.45, 10.92], [-5.36, 2.08, 12.12], [-4.06, 4.05, 12.16], [-4.42, -0.1, 12.56], [-1.88, 0.53, 12.86], [-2.83, 4.71, 13.37], [-1.63, 3.31, 13.63], [-4.22, 2.1, 14.13], [-3.03, 0.71, 14.39], [-1.63, -1.23, 14.9], [-4.18, -0.6, 15.2], [-1.83, 1.37, 15.64], [-5.57, 3.33, 15.65], [-0.68, -0.22, 16.89], [-4.42, 1.74, 16.9], [-2.07, 3.71, 17.34], [-4.62, 4.34, 17.65], [-3.22, 2.4, 18.15], [-2.03, 1.01, 18.41], [-4.62, -0.2, 18.91], [-3.42, -1.6, 19.17], [-4.38, 2.58, 19.68], [-1.83, 3.21, 19.99], [-2.2, -0.94, 20.39], [-0.88, 1.03, 20.41], [-3.41, 3.57, 21.62], [-4.85, -0.56, 21.66], [-2.47, 1.42, 22.07], [-5.0, 2.04, 22.43], [-3.67, 0.16, 22.89], [-2.47, -1.29, 23.07], [-2.37, 3.52, 23.73], [-1.05, 2.16, 23.99], [-4.84, 0.27, 24.38], [-2.22, 0.85, 24.74], [-5.14, 3.06, 25.25], [-3.68, 4.87, 24.89], [-7.65, -1.77, 7.69], [-6.2, -0.03, 7.23], [-6.82, -3.85, 7.81], [-6.54, 2.84, 8.14], [-7.98, -5.2, 8.48], [-8.98, -0.42, 8.8], [-6.53, -1.72, 9.48], [-5.33, -3.18, 9.65], [-6.34, 1.06, 10.07], [-6.49, -4.42, 10.52], [-4.14, -2.45, 10.88], [-7.94, -0.45, 10.92], [-8.11, -4.03, 12.12], [-6.8, -2.06, 12.16], [-9.52, -0.1, 12.56], [-6.97, 0.53, 12.86], [-5.57, -1.41, 13.37], [-4.38, -2.8, 13.63], [-6.97, -4.01, 14.13], [-8.12, 0.71, 14.39], [-6.72, -1.23, 14.9], [-9.27, -0.6, 15.2], [-6.93, 1.37, 15.64], [-8.32, -2.78, 15.65], [-5.77, -0.22, 16.89], [-7.16, -4.38, 16.9], [-4.82, -2.41, 17.34], [-7.37, -1.77, 17.65], [-5.97, -3.71, 18.15], [-7.13, 1.01, 18.41], [-9.71, -0.2, 18.91], [-8.52, -1.6, 19.17], [-7.12, -3.54, 19.68], [-4.57, -2.9, 19.99], [-7.29, -0.94, 20.39], [-5.98, 1.03, 20.41], [-6.16, -2.54, 21.62], [-9.94, -0.56, 21.66], [-7.57, 1.42, 22.05], [-7.75, -4.06, 22.44], [-8.75, 0.16, 22.89], [-7.58, -1.3, 23.09], [-5.12, -2.58, 23.73], [-6.15, 2.18, 23.99], [-7.6, -5.83, 24.36], [-7.31, 0.84, 24.71], [-7.92, -3.05, 25.3], [-6.43, -1.23, 24.9], [-6.18, 0.5, 37.57], [-5.23, -2.33, 37.29], [-5.08, -2.49, 34.23], [-6.45, 0.75, 34.42], [-2.06, -1.5, 31.07], [-5.31, -2.34, 30.81], [-5.05, -2.54, 27.76], [-6.42, 0.74, 27.92], [-2.0, -1.54, 37.57], [-3.4, 1.75, 37.29], [-3.25, 1.59, 34.23], [-2.27, -1.28, 34.42], [-8.11, -3.54, 31.01], [-3.42, 1.78, 30.57], [-3.27, 1.6, 27.46], [-2.33, -1.22, 28.07], [-8.01, -3.57, 37.57], [-9.41, -0.29, 37.29], [-9.26, -0.45, 34.23], [-8.28, -3.32, 34.42], [-6.23, 0.56, 30.96], [-9.44, -0.28, 30.77], [-9.25, -0.42, 27.71], [-8.28, -3.35, 27.87]], "relaxed_positions_A": [[-2.55, -1.77, 7.69], [-1.1, -0.03, 7.23], [-4.07, 2.26, 7.81], [-1.44, 2.84, 8.14], [-5.23, 0.91, 8.48], [-3.88, -0.42, 8.8], [-3.79, 4.39, 9.48], [-2.58, 2.93, 9.65], [-1.24, 1.06, 10.07], [-3.75, 1.69, 10.52], [-9.24, -2.45, 10.88], [-2.84, -0.45, 10.92], [-5.36, 2.08, 12.12], [-4.06, 4.05, 12.16], [-4.42, -0.1, 12.56], [-1.88, 0.53, 12.86], [-2.83, 4.71, 13.37], [-1.63, 3.31, 13.63], [-4.22, 2.1, 14.13], [-3.03, 0.71, 14.39], [-1.63, -1.23, 14.9], [-4.18, -0.6, 15.2], [-1.83, 1.37, 15.64], [-5.57, 3.33, 15.65], [-0.68, -0.22, 16.89], [-4.42, 1.74, 16.9], [-2.07, 3.71, 17.34], [-4.62, 4.34, 17.65], [-3.22, 2.4, 18.15], [-2.03, 1.01, 18.41], [-4.62, -0.2, 18.91], [-3.42, -1.6, 19.17], [-4.38, 2.58, 19.68], [-1.83, 3.21, 19.99], [-2.22, -0.94, 20.41], [-0.88, 1.03, 20.44], [-3.41, 3.57, 21.66], [-4.84, -0.57, 21.7], [-2.48, 1.41, 22.11], [-5.01, 2.04, 22.48], [-3.67, 0.17, 22.95], [-2.49, -1.3, 23.13], [-2.36, 3.52, 23.8], [-1.06, 2.15, 24.04], [-4.86, 0.28, 24.43], [-2.25, 0.84, 24.75], [-5.15, 3.02, 25.32], [-3.7, 4.84, 24.99], [-7.65, -1.77, 7.69], [-6.2, -0.03, 7.23], [-6.82, -3.85, 7.81], [-6.54, 2.84, 8.14], [-7.98, -5.2, 8.48], [-8.98, -0.42, 8.8], [-6.53, -1.72, 9.48], [-5.33, -3.18, 9.65], [-6.34, 1.06, 10.07], [-6.49, -4.42, 10.52], [-4.14, -2.45, 10.88], [-7.94, -0.45, 10.92], [-8.11, -4.03, 12.12], [-6.8, -2.06, 12.16], [-9.52, -0.1, 12.56], [-6.97, 0.53, 12.86], [-5.57, -1.41, 13.37], [-4.38, -2.8, 13.63], [-6.97, -4.01, 14.13], [-8.12, 0.71, 14.39], [-6.72, -1.23, 14.9], [-9.27, -0.6, 15.2], [-6.93, 1.37, 15.64], [-8.32, -2.78, 15.65], [-5.77, -0.22, 16.89], [-7.16, -4.38, 16.9], [-4.82, -2.41, 17.34], [-7.37, -1.77, 17.65], [-5.97, -3.71, 18.15], [-7.13, 1.01, 18.41], [-9.71, -0.2, 18.91], [-8.52, -1.6, 19.17], [-7.12, -3.54, 19.68], [-4.57, -2.9, 19.99], [-7.32, -0.94, 20.41], [-5.98, 1.03, 20.44], [-6.16, -2.54, 21.66], [-9.93, -0.57, 21.7], [-7.59, 1.41, 22.08], [-7.76, -4.06, 22.48], [-8.75, 0.17, 22.94], [-7.6, -1.32, 23.14], [-5.12, -2.58, 23.79], [-6.15, 2.17, 24.04], [-7.62, -5.81, 24.39], [-7.35, 0.84, 24.72], [-7.95, -3.09, 25.37], [-6.46, -1.25, 25.0], [-6.26, 0.48, 37.68], [-5.31, -2.35, 37.39], [-5.16, -2.51, 34.34], [-6.53, 0.73, 34.53], [-2.13, -1.53, 31.22], [-5.37, -2.32, 30.93], [-5.11, -2.57, 27.86], [-6.48, 0.74, 28.06], [-2.08, -1.56, 37.68], [-3.48, 1.72, 37.39], [-3.33, 1.56, 34.34], [-2.35, -1.31, 34.53], [-8.18, -3.56, 31.17], [-3.47, 1.78, 30.67], [-3.34, 1.55, 27.53], [-2.39, -1.23, 28.19], [-8.09, -3.6, 37.68], [-9.49, -0.32, 37.39], [-9.34, -0.48, 34.34], [-8.36, -3.35, 34.53], [-6.3, 0.56, 31.13], [-9.49, -0.28, 30.86], [-9.29, -0.48, 27.75], [-8.34, -3.35, 27.98]], "largest_force_eV_per_A": 0.052}, "notes_on_the_results": {"warnings": ["Bi has few states at its Fermi level, which its faces, strain or doping can therefore move, and it's calculated without spin–orbit coupling."]}, "run_times": ["structure search with the learned potential PET-MAD and D3 (120 atoms): 219 s on 16 vCPUs (AMD EPYC).", "r²SCAN+rVV10 potentials and edges of a bulk crystal in our DFT code (12 atoms): 18 s on 16 vCPUs (AMD EPYC).", "HSE06 band edges of a bulk crystal in our DFT code (12 atoms): 48 s on 16 vCPUs (AMD EPYC).", "r²SCAN+rVV10 relaxation of a slab in our DFT code, 2 runs (96 to 120 atoms): 343 to 1,673 s each on 16 vCPUs (AMD EPYC).", "r²SCAN+rVV10 single point of a slab in our DFT code, 2 runs (96 to 120 atoms): 462 to 1,698 s each on 60 vCPUs (Intel Xeon).", "r²SCAN+rVV10 relaxation of a slab in our DFT code (24 atoms): 53 s on 16 vCPUs (Intel Xeon).", "r²SCAN+rVV10 single point of a slab in our DFT code (24 atoms): 76 s on 16 vCPUs (AMD EPYC)."]}